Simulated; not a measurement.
{"series": "added HX (14.9 per nm², or 9/2 for each (1×1) cell of the unreconstructed face (a tetragonal cell, with twice the cubic one's area)), on bare tetragonal SrTiO₃(001), TiO₂-ended", "what_changes": "the halogen X", "about": "These values are gathered from the members' own records, and the series may have further members that aren't given here. A pair of members is compared in the methods that have both. The methods disagree on it if two put it in opposite orders, each by more than any stated margin, and it's otherwise too close to tell if one is within that margin. Signs are counted likewise. A percentage is null where the mean size is within the margin. Agreement between methods doesn't show that they're right.", "quantities": [{"quantity": "the mean energy of HX(g) → HX(surface, split or whole), in eV", "methods_and_checks": ["r²SCAN+rVV10, on the lowest structures that a search on learned potentials and DFT's relaxations found. A mean or a change counts from the starting surface. RPBE, rev-vdW-DF2 and HSE06 are single points on the r²SCAN+rVV10 structures and lattice, and of those only rev-vdW-DF2 has dispersion. The cell keeps the untreated lattice, so a modified layer can be strained. Energies have no zero-point, thermal or spin–orbit terms, and none is a barrier. These values haven't been checked against measurements."], "members": [{"member": "F", "note": "Back bonds broken in the cell: 30. Added atoms that lie beneath a neighbour, other than H on N, O or a halogen: 2. Atoms other than H, N, O, S and halogens that lie over 1.2 Å from the starting places that they best match: 2 Sr (up to 4.2 Å; 2 lifted by over 1.5 Å, and at most 4.2). Still whole: 4 of the 18 HF. Formed, and still on the surface: 6 H₂O (2 bonded to an atom of the surface).", "r²SCAN+rVV10": -1.45, "RPBE": -1.06, "rev-vdW-DF2": -1.29, "HSE06": -1.28}, {"member": "Cl", "note": "Back bonds broken in the cell: 56. Added atoms that lie beneath a neighbour, other than H on N, O or a halogen: 6. Atoms other than H, N, O, S and halogens that lie over 1.2 Å from the starting places that they best match: 4 Sr (up to 4.3 Å; 2 lifted by over 1.5 Å, and at most 3.7) and 8 Ti (up to 4.2 Å; 8 lifted by over 1.5 Å, and at most 4.1). With so many moved, another matching of the atoms could give far fewer broken and new bonds. Still whole: 0 of the 18 HCl. New bonds among the surface's own atoms: 4 Sr–O and 6 Ti–O. Formed, and still on the surface: 4 H₂O (4 bonded to an atom of the surface).", "r²SCAN+rVV10": -1.03, "RPBE": -0.65, "rev-vdW-DF2": -0.92, "HSE06": -0.87}], "agreement": {"margin": 0.03, "all methods": {"on_each_member's_sign": {"agree": 2, "disagree": 0}, "on_each_pair's_order": {"agree": 1, "disagree": 0}}, "RPBE against r²SCAN+rVV10": {"on_each_member's_sign": {"agree": 2, "disagree": 0}, "on_each_pair's_order": {"agree": 1, "disagree": 0}, "mean_difference": 0.385, "mean_absolute_difference_as_percent_of_the_mean_size": 31.0, "mean_absolute_difference_in_changes_between_members_as_percent_of_their_mean_size": 2.4}, "rev-vdW-DF2 against r²SCAN+rVV10": {"on_each_member's_sign": {"agree": 2, "disagree": 0}, "on_each_pair's_order": {"agree": 1, "disagree": 0}, "mean_difference": 0.135, "mean_absolute_difference_as_percent_of_the_mean_size": 10.9, "mean_absolute_difference_in_changes_between_members_as_percent_of_their_mean_size": 11.9}, "HSE06 against r²SCAN+rVV10": {"on_each_member's_sign": {"agree": 2, "disagree": 0}, "on_each_pair's_order": {"agree": 1, "disagree": 0}, "mean_difference": 0.165, "mean_absolute_difference_as_percent_of_the_mean_size": 13.3, "mean_absolute_difference_in_changes_between_members_as_percent_of_their_mean_size": 2.4}}}, {"quantity": "the rise of the vacuum level over the slab's inside, in eV", "methods_and_checks": ["r²SCAN+rVV10, on the lowest structures that a search on learned potentials and DFT's relaxations found. A mean or a change counts from the starting surface. RPBE, rev-vdW-DF2 and HSE06 are single points on the r²SCAN+rVV10 structures and lattice, and of those only rev-vdW-DF2 has dispersion. The cell keeps the untreated lattice, so a modified layer can be strained. Energies have no zero-point, thermal or spin–orbit terms, and none is a barrier. These values haven't been checked against measurements. A rebuilt layer's shift of levels depends on the structure that its search ended in, which all the methods share. In 76 such layers a second search moved it by a mean 22% (0.24 eV) in r²SCAN+rVV10, and by up to 2 eV, with a change of sign. It moved 78 plain overlayers' shifts by a mean 4%, and seven of those by 0.05 to 0.5 eV."], "members": [{"member": "F", "r²SCAN+rVV10": 0.26, "RPBE": 0.3, "rev-vdW-DF2": 0.21, "HSE06": 0.33}, {"member": "Cl", "r²SCAN+rVV10": 2.45, "RPBE": 2.48, "rev-vdW-DF2": 2.26, "HSE06": 2.54}], "agreement": {"margin": 0.03, "all methods": {"on_each_member's_sign": {"agree": 2, "disagree": 0}, "on_each_pair's_order": {"agree": 1, "disagree": 0}}, "RPBE against r²SCAN+rVV10": {"on_each_member's_sign": {"agree": 2, "disagree": 0}, "on_each_pair's_order": {"agree": 1, "disagree": 0}, "mean_difference": 0.035, "mean_absolute_difference_as_percent_of_the_mean_size": 2.6, "mean_absolute_difference_in_changes_between_members_as_percent_of_their_mean_size": 0.5}, "rev-vdW-DF2 against r²SCAN+rVV10": {"on_each_member's_sign": {"agree": 2, "disagree": 0}, "on_each_pair's_order": {"agree": 1, "disagree": 0}, "mean_difference": -0.12, "mean_absolute_difference_as_percent_of_the_mean_size": 8.9, "mean_absolute_difference_in_changes_between_members_as_percent_of_their_mean_size": 6.4}, "HSE06 against r²SCAN+rVV10": {"on_each_member's_sign": {"agree": 2, "disagree": 0}, "on_each_pair's_order": {"agree": 1, "disagree": 0}, "mean_difference": 0.08, "mean_absolute_difference_as_percent_of_the_mean_size": 5.9, "mean_absolute_difference_in_changes_between_members_as_percent_of_their_mean_size": 0.9}}}, {"quantity": "the energy to take off SrX₂(g), in eV", "methods_and_checks": ["r²SCAN+rVV10. Each value is one local removal from the lowest structure that a search found, with ligands from within 5 Å. What stays behind was only relaxed, so a value is an upper bound, and can jump by several eV between members with the atom that was within reach and how well its hole heals. All the methods share those structures, so their agreement doesn't make such a jump a trend in etching. None has been checked against a measurement. RPBE, rev-vdW-DF2 and HSE06 are single points on the r²SCAN+rVV10 structures and lattice, and of those only rev-vdW-DF2 has dispersion. The cell keeps the untreated lattice, so a modified layer can be strained. Energies have no zero-point, thermal or spin–orbit terms, and none is a barrier."], "members": [{"member": "F", "note": "Bonds cut: 2 Sr–O, 3 Sr–F and 2 F–H. It had 2 of its 2 ligands already.", "r²SCAN+rVV10": 4.99, "RPBE": 3.61, "rev-vdW-DF2": 4.48, "HSE06": 4.35}, {"member": "Cl", "note": "Bonds cut: 4 Sr–O and 3 Ti–Cl. It had 1 of its 2 ligands, and took 1 from other atoms.", "r²SCAN+rVV10": 4.61, "RPBE": 2.01, "rev-vdW-DF2": 4.26, "HSE06": 3.1}], "agreement": {"margin": 0.03, "all methods": {"on_each_member's_sign": {"agree": 2, "disagree": 0}, "on_each_pair's_order": {"agree": 1, "disagree": 0}}, "RPBE against r²SCAN+rVV10": {"on_each_member's_sign": {"agree": 2, "disagree": 0}, "on_each_pair's_order": {"agree": 1, "disagree": 0}, "mean_difference": -1.99, "mean_absolute_difference_as_percent_of_the_mean_size": 41.5, "mean_absolute_difference_in_changes_between_members_as_percent_of_their_mean_size": 321.1}, "rev-vdW-DF2 against r²SCAN+rVV10": {"on_each_member's_sign": {"agree": 2, "disagree": 0}, "on_each_pair's_order": {"agree": 1, "disagree": 0}, "mean_difference": -0.43, "mean_absolute_difference_as_percent_of_the_mean_size": 9.0, "mean_absolute_difference_in_changes_between_members_as_percent_of_their_mean_size": 42.1}, "HSE06 against r²SCAN+rVV10": {"on_each_member's_sign": {"agree": 2, "disagree": 0}, "on_each_pair's_order": {"agree": 1, "disagree": 0}, "mean_difference": -1.08, "mean_absolute_difference_as_percent_of_the_mean_size": 22.4, "mean_absolute_difference_in_changes_between_members_as_percent_of_their_mean_size": 228.9}}}, {"quantity": "the energy to take off TiX₄(g), in eV", "methods_and_checks": ["r²SCAN+rVV10. Each value is one local removal from the lowest structure that a search found, with ligands from within 5 Å. What stays behind was only relaxed, so a value is an upper bound, and can jump by several eV between members with the atom that was within reach and how well its hole heals. All the methods share those structures, so their agreement doesn't make such a jump a trend in etching. None has been checked against a measurement. RPBE, rev-vdW-DF2 and HSE06 are single points on the r²SCAN+rVV10 structures and lattice, and of those only rev-vdW-DF2 has dispersion. The cell keeps the untreated lattice, so a modified layer can be strained. Energies have no zero-point, thermal or spin–orbit terms, and none is a barrier."], "members": [{"member": "F", "note": "Bonds cut: 4 Ti–O, 3 Sr–F, 2 F–H and 1 Ti–F. It had 2 of its 4 ligands, and took 2 from other atoms.", "r²SCAN+rVV10": 3.47, "RPBE": 1.94, "rev-vdW-DF2": 2.92, "HSE06": 2.9}, {"member": "Cl", "note": "Bonds cut: 3 Ti–O, 3 Ti–Cl and 1 Sr–Cl. It had 2 of its 4 ligands, and took 2 from other atoms.", "r²SCAN+rVV10": 2.57, "RPBE": -0.37, "rev-vdW-DF2": 2.06, "HSE06": 1.07}], "agreement": {"margin": 0.03, "all methods": {"on_each_member's_sign": {"agree": 1, "disagree": 1}, "on_each_pair's_order": {"agree": 1, "disagree": 0}}, "RPBE against r²SCAN+rVV10": {"on_each_member's_sign": {"agree": 1, "disagree": 1}, "on_each_pair's_order": {"agree": 1, "disagree": 0}, "mean_difference": -2.24, "mean_absolute_difference_as_percent_of_the_mean_size": 74.0, "mean_absolute_difference_in_changes_between_members_as_percent_of_their_mean_size": 156.7}, "rev-vdW-DF2 against r²SCAN+rVV10": {"on_each_member's_sign": {"agree": 2, "disagree": 0}, "on_each_pair's_order": {"agree": 1, "disagree": 0}, "mean_difference": -0.53, "mean_absolute_difference_as_percent_of_the_mean_size": 17.5, "mean_absolute_difference_in_changes_between_members_as_percent_of_their_mean_size": 4.4}, "HSE06 against r²SCAN+rVV10": {"on_each_member's_sign": {"agree": 2, "disagree": 0}, "on_each_pair's_order": {"agree": 1, "disagree": 0}, "mean_difference": -1.04, "mean_absolute_difference_as_percent_of_the_mean_size": 34.3, "mean_absolute_difference_in_changes_between_members_as_percent_of_their_mean_size": 103.3}}}, {"quantity": "the energy to take off H₂O(g), in eV", "methods_and_checks": ["r²SCAN+rVV10. Each value is one local removal from the lowest structure that a search found, with ligands from within 5 Å. What stays behind was only relaxed, so a value is an upper bound, and can jump by several eV between members with the atom that was within reach and how well its hole heals. All the methods share those structures, so their agreement doesn't make such a jump a trend in etching. None has been checked against a measurement. RPBE, rev-vdW-DF2 and HSE06 are single points on the r²SCAN+rVV10 structures and lattice, and of those only rev-vdW-DF2 has dispersion. The cell keeps the untreated lattice, so a modified layer can be strained. Energies have no zero-point, thermal or spin–orbit terms, and none is a barrier."], "members": [{"member": "F", "note": "Bonds cut: 1 Sr–O. It had 2 of its 2 ligands already.", "r²SCAN+rVV10": 1.03, "RPBE": 0.57, "rev-vdW-DF2": 0.93, "HSE06": 0.79}, {"member": "Cl", "note": "Bonds cut: 1 Ti–O. It had 2 of its 2 ligands already.", "r²SCAN+rVV10": 0.98, "RPBE": 0.12, "rev-vdW-DF2": 0.79, "HSE06": 0.61}], "agreement": {"margin": 0.03, "all methods": {"on_each_member's_sign": {"agree": 2, "disagree": 0}, "on_each_pair's_order": {"agree": 1, "disagree": 0}}, "RPBE against r²SCAN+rVV10": {"on_each_member's_sign": {"agree": 2, "disagree": 0}, "on_each_pair's_order": {"agree": 1, "disagree": 0}, "mean_difference": -0.66, "mean_absolute_difference_as_percent_of_the_mean_size": 65.7, "mean_absolute_difference_in_changes_between_members_as_percent_of_their_mean_size": 800.0}, "rev-vdW-DF2 against r²SCAN+rVV10": {"on_each_member's_sign": {"agree": 2, "disagree": 0}, "on_each_pair's_order": {"agree": 1, "disagree": 0}, "mean_difference": -0.145, "mean_absolute_difference_as_percent_of_the_mean_size": 14.4, "mean_absolute_difference_in_changes_between_members_as_percent_of_their_mean_size": 180.0}, "HSE06 against r²SCAN+rVV10": {"on_each_member's_sign": {"agree": 2, "disagree": 0}, "on_each_pair's_order": {"agree": 1, "disagree": 0}, "mean_difference": -0.305, "mean_absolute_difference_as_percent_of_the_mean_size": 30.3, "mean_absolute_difference_in_changes_between_members_as_percent_of_their_mean_size": 260.0}}}]}